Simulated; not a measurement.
{"property": "how strain changes a point defect's energies", "host": "quartz-type GeO2", "formula": "GeO2", "defect": "Al on a site of Ge", "symbol": "Al_Ge", "method": "Plane-wave PAW DFT, in a supercell of 126 sites with one k-point away from Γ, Gaussian smearing of 0.01 eV and no symmetry, at 0 K and without vibrations, dispersion or spin–orbit coupling. Each charge starts from its own lowest site, structure and spin, which a search of many sites, rebonded shapes and random moves had found in r²SCAN and HSE06, without strain and with an older build. HSE06 relaxed the atoms to 0.005 eV/Å without strain, and to 0.01 at each strain of the series. DD-r²SCAN, r²SCAN and HSEsol each moved the atoms again, without strain. Each method has its own lattice and elastic constants, and its cutoff's middle is 510 eV in HSE06, 570 eV in DD-r²SCAN, 570 eV in r²SCAN and 570 eV in HSEsol. DD-r²SCAN is a dielectric-dependent global hybrid on r²SCAN, whose 33.9% of exact exchange is the inverse of r²SCAN's optical permittivity. Each relaxed cell was searched for lower electronic states, with an open shell's net spin held. A strained one starts from the unstrained structure and magnetic order, so another form may come lower under strain. Dipoles come from the stress less the perfect supercell's, averaged over the defect's own symmetry. Charged formation energies have Kumagai and Oba's correction, with r²SCAN's static permittivity and its slope in the strain. Their dipoles take the band edge's own slope, in place of the program's estimated offset.", "known_error": "Against measurements, and as a share of their mean size, HSE06 missed the volumes of 12 dopants in Si, Ge, GaAs and diamond by 20% on average, the pressure shifts of 16 levels in Si, Ge, GaAs and InP by 19%, and the traceless dipoles of 6 defects in Si and diamond by 26%, with every clear sign right. Most of those levels' shifts are largely the band's own. No other host was checked, and so no oxide or nitride.", "definitions": "Strain and stress are positive in tension. The conventional cell's a lies along x and its b in the plane of x and y, and tensors are listed as xx, yy, zz, yz, xz and xy. The elastic dipole is minus the formation energy's slope in the strain, with the atoms' chemical potentials fixed. The relaxation volume is that energy's slope in the pressure, where 1 Å³ is 6.24 meV/GPa. It's the crystal's change of volume at a fixed number of sites. An atom's listed neighbours are only its nearest, and may leave out bonds that are over about a tenth longer. A charged defect's values depend on where its electrons go, and have the Fermi level tied to the valence band's top unless they name the conduction band. Where a strain splits either edge, dipoles and slopes take its mean, while the series takes the highest valence state and the lowest conduction one. Under biaxial strain the crystal is a film on the named plane with a free face, and under uniaxial stress a bar along the named direction with free sides, both by linear elasticity. Slopes are for the printed orientation under each equivalent plane or direction. The series takes at each sign the one that lowers the energy most, as if the defect could turn. Each charge is oriented and turned by itself, so the difference of two charges' printed slopes needn't be a level's. The values hold only for the printed form and its copies under the host's symmetry. Any form on an unlike site or along an unlike bond wasn't strained, though it can lie close in energy and have slopes of the other sign.", "notes": ["All the methods share a supercell and k-point that needn't have the host's symmetry. Where an unpaired electron has nearly equal orbitals to choose from, that can pick one or turn the dipole.", "r²SCAN has no value for the charge +1, since its spin was shared out differently.", "r²SCAN has no value for the charge 0, since its spin was shared out differently."], "host_crystal": {"space_group": "P3_121", "a_b_c_Å": {"HSE06": [5.066, 5.066, 5.698], "DD-r²SCAN": [4.996, 4.996, 5.633], "r²SCAN": [4.987, 4.987, 5.675], "HSEsol": [4.993, 4.993, 5.645]}, "volume_per_atom_Å3": {"HSE06": 14.07, "DD-r²SCAN": 13.53, "r²SCAN": 13.58, "HSEsol": 13.54}, "bulk_modulus_GPa": {"HSE06": 37, "DD-r²SCAN": 39, "r²SCAN": 40, "HSEsol": 36}, "elastic_constants_in_HSE06_GPa": {"C11": 62, "C12": 19, "C13": 22, "C14": -3, "C24": 3, "C33": 99, "C44": 37, "C56": -3, "C66": 22}, "band_gap_eV": {"HSE06": 5.51, "DD-r²SCAN": 7.84, "r²SCAN": 4.22, "HSEsol": 5.58}, "gap_under_pressure_meV_per_GPa": {"HSE06": 56.0, "DD-r²SCAN": 51.3, "r²SCAN": 41.7, "HSEsol": 44.3}, "dipole_to_add_per_unit_charge_for_the_conduction_band_in_HSE06_eV": [2.2, 2.2, 1.5, 0.0, 0.0, 0.0]}, "states": [{"charge": 1, "net_spin_μB": 2, "structure_in_HSE06": {"point_group_within_0.04_Å": "2", "in_words": "One Al has 2 O at 1.68 Å and 2 O at 1.84 Å, and lies on a site of Ge, which in the perfect crystal has 4 neighbours at a mean 1.74 Å. The largest moments, in μB, are 0.82 on O and 0.82 on O.", "nearest_atoms_Å": ["Al 0.00 0.00 0.00", "O -0.88 -0.36 -1.39", "O 0.12 -0.94 1.39", "O 1.68 0.38 -0.67", "O -0.51 1.64 0.69"]}, "Bader_charges_and_volumes_in_HSE06": "Al +2.58 e and 3.7 Å³; the perfect host's Ge +2.60 e and 7.5 Å³; the perfect host's O -1.30 e and 17.3 Å³", "elastic_dipole_eV": {"HSE06": [1.0, 0.5, 1.8, -0.6, 1.1, -0.4], "DD-r²SCAN": [0.6, 0.4, 1.9, -0.8, 1.3, -0.1], "HSEsol": [0.6, 0.3, 1.5, -0.7, 1.2, -0.2]}, "relaxation_volume_Å3": {"HSE06": 4.2, "DD-r²SCAN": 3.2, "HSEsol": 2.9}, "relaxation_volume_with_the_Fermi_level_at_the_conduction_band_Å3": {"HSE06": 13.1, "DD-r²SCAN": 11.4, "HSEsol": 10.0}, "slopes_of_the_formation_energy": {"meV_per_%_of_biaxial_strain": {"(0 0 1)": {"HSE06": -8, "DD-r²SCAN": -2, "HSEsol": -3}}, "meV_per_%_of_strain_under_uniaxial_stress": {"[1 0 0], [0 1 0]": {"HSE06": -5, "DD-r²SCAN": -1, "HSEsol": -2}, "[1 1 0]": {"HSE06": 2, "DD-r²SCAN": 0, "HSEsol": 1}}}}, {"charge": 0, "net_spin_μB": 1, "structure_in_HSE06": {"point_group_within_0.04_Å": "1", "in_words": "One Al has 3 O at 1.71 to 1.72 Å and 1 O at 1.88 Å, and lies 0.20 Å from a site of Ge, which in the perfect crystal has 4 neighbours at a mean 1.74 Å. The largest moments, in μB, are 0.77 on O and 0.10 on O.", "nearest_atoms_Å": ["Al 0.00 0.00 0.00", "O 1.51 0.17 -0.78", "O -0.73 1.47 0.48", "O -0.21 -1.25 1.17", "O -1.05 -0.76 -1.36"]}, "Bader_charges_and_volumes_in_HSE06": "Al +2.58 e and 3.6 Å³", "elastic_dipole_eV": {"HSE06": [1.2, 1.0, 0.4, 1.2, -1.6, -0.6], "DD-r²SCAN": [1.3, 0.9, 0.6, 1.0, -1.4, -0.8], "HSEsol": [1.0, 0.7, -0.6, 1.4, -2.1, -0.6]}, "relaxation_volume_Å3": {"HSE06": 4.2, "DD-r²SCAN": 4.3, "HSEsol": 2.6}, "slopes_of_the_formation_energy": {"meV_per_%_of_biaxial_strain": {"(0 0 1)": {"HSE06": -20, "DD-r²SCAN": -20, "HSEsol": -20}}, "meV_per_%_of_strain_under_uniaxial_stress": {"[1 0 0]": {"HSE06": -10, "DD-r²SCAN": -11, "HSEsol": -10}, "[1 1 0]": {"HSE06": 2, "DD-r²SCAN": 5, "HSEsol": 3}, "[0 1 0]": {"HSE06": -15, "DD-r²SCAN": -16, "HSEsol": -14}}}}, {"charge": -1, "net_spin_μB": 0, "structure_in_HSE06": {"point_group_within_0.1_Å": "2", "in_words": "One Al has 4 O at 1.75 Å, and lies on a site of Ge, which in the perfect crystal has 4 neighbours at a mean 1.74 Å.", "nearest_atoms_Å": ["Al 0.00 0.00 0.00", "O 1.64 0.21 -0.54", "O -0.63 1.53 0.54", "O -0.90 -0.63 -1.36", "O -0.10 -1.09 1.36"]}, "Bader_charges_and_volumes_in_HSE06": "Al +2.58 e and 3.5 Å³", "elastic_dipole_eV": {"HSE06": [1.7, 1.1, -0.1, 0.0, 0.0, -0.5], "DD-r²SCAN": [1.5, 1.0, -0.6, -0.1, 0.1, -0.5], "r²SCAN": [1.4, 0.9, -0.7, 0.0, 0.1, -0.5], "HSEsol": [1.5, 0.9, -0.6, 0.0, 0.1, -0.5]}, "relaxation_volume_Å3": {"HSE06": 4.8, "DD-r²SCAN": 3.8, "r²SCAN": 3.4, "HSEsol": 3.8}, "relaxation_volume_with_the_Fermi_level_at_the_conduction_band_Å3": {"HSE06": -4.2, "DD-r²SCAN": -4.5, "r²SCAN": -3.3, "HSEsol": -3.3}, "slopes_of_the_formation_energy": {"meV_per_%_of_biaxial_strain": {"(0 0 1)": {"HSE06": -29, "DD-r²SCAN": -27, "r²SCAN": -26, "HSEsol": -26}}, "meV_per_%_of_strain_under_uniaxial_stress": {"[1 0 0], [0 1 0]": {"HSE06": -15, "DD-r²SCAN": -13, "r²SCAN": -13, "HSEsol": -13}, "[1 1 0]": {"HSE06": -3, "DD-r²SCAN": -3, "r²SCAN": -1, "HSEsol": -2}}}}], "levels": [{"transition": "(+1/0)", "above_the_valence_band_eV": {"HSE06": 0.53, "DD-r²SCAN": 1.82, "HSEsol": 0.47}, "growth_of_its_distance_from_the_valence_band_meV_per_GPa": {"HSE06": 0, "DD-r²SCAN": 7, "HSEsol": -2}, "growth_of_its_distance_from_the_conduction_band_meV_per_GPa": {"HSE06": 56, "DD-r²SCAN": 45, "HSEsol": 46}}, {"transition": "(0/-1)", "above_the_valence_band_eV": {"HSE06": 1.46, "DD-r²SCAN": 2.76, "HSEsol": 1.43}, "growth_of_its_distance_from_the_valence_band_meV_per_GPa": {"HSE06": 3, "DD-r²SCAN": -3, "HSEsol": 8}, "growth_of_its_distance_from_the_conduction_band_meV_per_GPa": {"HSE06": 53, "DD-r²SCAN": 55, "HSEsol": 36}}], "agreement_of_the_methods": "Each of the defect's volumes and slopes has 3 to 4 methods. Of the 14 that aren't close to zero, they differ on the sign of 2 (the shift of (+1/0) from the valence band and the shift of (0/-1) from the valence band), and their range is a median 26% of the largest size. They differ on the order of the charges' volumes.", "series_in_HSE06": {"hydrostatic_pressure": {"volume_change_%": [-1.5, 0.0, 1.5], "pressure_GPa": [0.57, 0.0, -0.55], "band_gap_eV": [5.543, 5.513, 5.48], "charge_+1": {"change_in_formation_energy_meV": [15, 0, -17], "the_same_at_the_conduction_band_meV": [45, 0, -50], "mean_distance_from_Al_to_its_4_nearest_O_Å": [1.763, 1.763, 1.764]}, "charge_0": {"change_in_formation_energy_meV": [14, 0, -17], "mean_distance_from_Al_to_its_4_nearest_O_Å": [1.753, 1.755, 1.757]}, "charge_-1": {"change_in_formation_energy_meV": [16, 0, -19], "mean_distance_from_Al_to_its_4_nearest_O_Å": [1.746, 1.747, 1.748]}, "(+1/0)_above_the_valence_band_eV": [0.533, 0.534, 0.534], "(0/-1)_above_the_valence_band_eV": [1.461, 1.458, 1.456]}, "biaxial_strain_on_(0 0 1)": {"strain_%": [-2.0, -1.0, 0.0, 1.0, 2.0], "stress_GPa": [-1.51, -0.73, 0.0, 0.7, 1.36], "volume_change_per_unit_strain": 1.55, "band_gap_eV": [5.557, 5.546, 5.513, 5.474, 5.432], "rise_of_the_valence_top_beyond_its_mean_slope_meV": [26, 3, 0, 0, 0], "charge_+1": {"change_in_formation_energy_meV": [28, 8, 0, -13, -34], "the_same_at_the_conduction_band_meV": [72, 41, 0, -52, -115], "mean_distance_from_Al_to_its_4_nearest_O_Å": [1.763, 1.764, 1.763, 1.763, 1.762]}, "charge_0": {"change_in_formation_energy_meV": [38, 20, 0, -22, -47], "mean_distance_from_Al_to_its_4_nearest_O_Å": [1.753, 1.754, 1.755, 1.756, 1.757]}, "charge_-1": {"change_in_formation_energy_meV": [30, 26, 0, -31, -64], "mean_distance_from_Al_to_its_4_nearest_O_Å": [1.746, 1.747, 1.747, 1.747, 1.748]}, "(+1/0)_above_the_valence_band_eV": [0.543, 0.546, 0.534, 0.524, 0.521], "(0/-1)_above_the_valence_band_eV": [1.45, 1.464, 1.458, 1.45, 1.442]}, "uniaxial_stress_along_[1 0 0]_unless_another_is_named": {"strain_%": [-1.0, 0.0, 1.0], "stress_GPa": [-0.52, 0.0, 0.54], "volume_change_per_unit_strain": 0.58, "band_gap_eV": [5.525, 5.513, 5.498], "charge_+1": {"direction": ["[1 1 0]", null, "[1 0 0]"], "change_in_formation_energy_meV": [1, 0, -8], "the_same_at_the_conduction_band_meV": [13, 0, -23], "mean_distance_from_Al_to_its_4_nearest_O_Å": [1.764, 1.763, 1.763]}, "charge_0": {"direction": ["[1 1 0]", null, "[0 1 0]"], "change_in_formation_energy_meV": [-2, 0, -15], "mean_distance_from_Al_to_its_4_nearest_O_Å": [1.756, 1.755, 1.756]}, "charge_-1": {"direction": ["[1 1 0]", null, "[1 0 0]"], "change_in_formation_energy_meV": [3, 0, -16], "mean_distance_from_Al_to_its_4_nearest_O_Å": [1.747, 1.747, 1.748]}, "(+1/0)_above_the_valence_band_eV": [0.531, 0.534, 0.526], "(0/-1)_above_the_valence_band_eV": [1.464, 1.458, 1.458]}}, "run_times": ["HSE06 relaxation and search for lower states of the perfect supercell, in the DFT code (126 atoms): 28 s on one H200.", "HSE06 relaxation and search for lower states, in the DFT code, 3 runs (126 atoms): 29 to 41 s each on one H100.", "HSE06 relaxations and searches for lower states under strain of the perfect supercell, in the DFT code, 5 runs (126 atoms): 38 to 70 s each on one H200.", "HSE06 relaxations and searches for lower states under strain, in the DFT code, 3 runs (126 atoms): 159 to 211 s each on one H100.", "DD-r²SCAN relaxation and search for lower states of the perfect supercell, in the DFT code (126 atoms): 34 s on one H200.", "DD-r²SCAN relaxation and search for lower states, in the DFT code, 3 runs (126 atoms): 42 to 62 s each on one H100.", "r²SCAN relaxation and search for lower states of the perfect supercell, in the DFT code (126 atoms): 163 s on 8 vCPUs (AMD EPYC).", "r²SCAN relaxation and search for lower states, in the DFT code, 3 runs (126 atoms): 500 to 738 s each on 8 vCPUs (AMD EPYC, Intel Xeon).", "HSEsol relaxation and search for lower states of the perfect supercell, in the DFT code (126 atoms): 31 s on one H200.", "HSEsol relaxation and search for lower states, in the DFT code, 3 runs (126 atoms): 44 to 50 s each on one H100."]}